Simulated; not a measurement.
{"title": "Ordered monolayers of R–C≡CH (R = octadecyl) on bare NiAl(110)", "method": "Plane-wave PAW DFT in VASP 6.6.1, at 0 K with no vibrations. rev-vdW-DF2 relaxed the structures, and r²SCAN+rVV10, optB88-vdW and BEEF-vdW are single points on those. The three vdW-DFs use VASP's recommended PAW datasets at 500 eV, and r²SCAN+rVV10 harder ones at 600 eV. The single points have real-space projectors, a dipole correction and on a metal a finer mesh of k-points than the relaxations. Smearing is Gaussian, of 0.15 eV on a metal and otherwise 0.03, and energies are extrapolated to none. At each density, rigid molecules with extended chains were packed from random starts, the learned potential PET-MAD-S with D3 relaxed and varied the best of those, and DFT relaxed the lowest few. The free molecule is the lowest of up to four conformers, with its chain extended. Where a layer seemed to lie too high it had a further start, which was built from a like layer with another tail or on a like face, or came from a longer search on the potential.", "known_errors": "This kind of calculation missed our marks against measured monolayers, each of which was compared at its measured density, or else at the one with the lowest energy per molecule. For 33 layers the change of work function was off by 0.5 to 0.6 eV (69 to 87%, by the functional), mostly too negative, which is about as poor as guessing one value. Only 8 of those were measured from a clean face, and there rev-vdW-DF2 was off by 0.4 eV (56%). The tilts of 22 were off by 23° (109%), mostly too large. The thicknesses of 13 were off by 18%, and the densities of 18 by 19%, both mostly too small. The energies are unchecked. A second, harder search of 55 random layers found a packing over 0.1 eV lower for 3 of them, by up to 0.3 eV (16%). It moved their changes of work function, which depend strongly on the packing, by about 0.14 eV (12%) on average, and by up to 1.6 eV. Finer k-points moved 16 layers' energies by at most 0.02 eV (0.3% on average). The layer is a perfect crystal with at most three molecules in its cell, on a flat face. So small a cell can space the heads unevenly, which overstates a layer's crowding. A real layer has disordered chains, domains and pinholes, and may rebuild the face, as thiolates do on Cu, Ag and Au by binding adatoms. The search started from the stated form of the head, with acidic protons free to move, so another form may be lower. No barrier to forming the layer, or to its falling apart, was calculated. The energies leave out the entropy that a gas loses on binding, and any solvent, so they don't by themselves say which density forms. ", "face": {"name": "bare NiAl(110)", "made": "The slab was cut from the bulk crystal, with 4 atomic layers. The lowest 2 are held at the bulk's places. It keeps the lattice constants of r²SCAN+rVV10, and was relaxed again in each layer's own cell."}, "molecule": {"formula": "C₂₀H₃₈", "smiles": "C#CCCCCCCCCCCCCCCCCCC", "R": "octadecyl"}, "equation": "R–C≡CH → RCC* + ½ H₂", "notation": "* marks what is on the face, and a negative energy is downhill from the clean face and the gas. A tilt is from the face's normal, and the thickness runs from the clean face's highest atom to each molecule's highest, both other than H, and is averaged over the cell's molecules. The change of work function is that of the vacuum level over the face, against that under the slab.", "layers": [{"molecules_per_nm²": 4.33, "area_per_molecule_Å²": 23.1, "molecules_in_the_cell": 1, "k_points": "9×9", "energy_of_the_equation_per_molecule_eV": {"rev-vdW-DF2": -2.74, "r²SCAN+rVV10": -2.94, "optB88-vdW": -3.2, "BEEF-vdW": -2.14}, "energy_per_area_in_rev-vdW-DF2_eV_per_nm²": -11.8, "change_of_work_function_eV": {"rev-vdW-DF2": -1.39, "r²SCAN+rVV10": -1.5, "optB88-vdW": -1.32, "BEEF-vdW": -1.31}, "work_function_of_the_clean_slab_eV": {"rev-vdW-DF2": 4.97, "r²SCAN+rVV10": 4.9, "optB88-vdW": 4.92, "BEEF-vdW": 4.93}, "tilt_of_each_tail_degrees": [37], "thickness_Å": 20.0, "gauche_bonds_within_the_cell's_tails": 0, "each_molecule's_bonds_to_the_face_Å": ["C–Al 1.92, C–Ni 2.04, C–Ni 2.04, C–Ni 2.15, C–Ni 2.16, C–Al 2.19"], "packings_relaxed_with_the_potential": 65, "DFT's_other_packings_above_it_eV_per_molecule": [0.18, 0.18, 0.27]}, {"molecules_per_nm²": 3.46, "area_per_molecule_Å²": 28.9, "molecules_in_the_cell": 2, "k_points": "4×8", "energy_of_the_equation_per_molecule_eV": {"rev-vdW-DF2": -2.6, "r²SCAN+rVV10": -2.8, "optB88-vdW": -3.07, "BEEF-vdW": -1.82}, "energy_per_area_in_rev-vdW-DF2_eV_per_nm²": -9.0, "change_of_work_function_eV": {"rev-vdW-DF2": -1.51, "r²SCAN+rVV10": -1.64, "optB88-vdW": -1.51, "BEEF-vdW": -1.45}, "work_function_of_the_clean_slab_eV": {"rev-vdW-DF2": 4.91, "r²SCAN+rVV10": 4.88, "optB88-vdW": 4.9, "BEEF-vdW": 4.91}, "tilt_of_each_tail_degrees": [53, 53], "thickness_Å": 15.6, "gauche_bonds_within_the_cell's_tails": 0, "each_molecule's_bonds_to_the_face_Å": ["C–Ni 1.85, C–Ni 2.04, C–Ni 2.14, C–Al 2.22, C–Al 2.37", "C–Ni 1.85, C–Ni 2.04, C–Ni 2.15, C–Al 2.22"], "packings_relaxed_with_the_potential": 80, "DFT's_other_packings_above_it_eV_per_molecule": [0.01, 0.04]}], "between_the_densities": {"molecules_per_nm²_with_the_lowest_energy_per_molecule": {"rev-vdW-DF2": 4.33, "r²SCAN+rVV10": 4.33, "optB88-vdW": 4.33, "BEEF-vdW": 4.33}, "one_density_is_within_0.05_eV_of_the_lowest_in_every_method": true, "energy_of_each_added_molecule_eV": {"from 3.46 to 4.33 per nm²": {"rev-vdW-DF2": -3.3, "r²SCAN+rVV10": -3.5, "optB88-vdW": -3.7, "BEEF-vdW": -3.4}}, "note": "An added molecule's energy is a small difference between two layers, which magnifies their errors several times."}, "structure_of_one_layer": {"molecules_per_nm²": 4.33, "cell_Å": [[-2.857, 4.041, 0.0], [-2.857, -4.041, 0.0], [0.0, 0.0, 48.0]], "atoms_Å": ["Ni -2.86 2.02 1.00 held", "Al -4.29 0.00 1.00 held", "Ni 0.00 0.00 3.02 held", "Al -1.43 -2.02 3.02 held", "Ni -2.87 -2.07 5.09", "Al -1.43 -0.04 5.01", "Ni -2.78 -0.07 7.05", "Al -1.43 2.14 7.16", "Ni -2.86 -2.02 1.00 held", "Al -1.43 0.00 1.00 held", "Ni -2.86 0.00 3.02 held", "Al -1.43 2.02 3.02 held", "Ni -2.85 1.97 5.09", "Al -4.29 -0.04 5.05", "Ni -0.08 -0.08 7.05", "Al -1.43 -2.18 7.07", "C 1.43 -3.38 8.38", "C 1.41 -4.69 8.63", "C 1.42 -5.49 9.91", "C 2.62 -5.18 10.81", "C 2.73 -6.19 11.95", "C 3.91 -5.95 12.90", "C 4.00 -7.02 13.99", "C 5.16 -6.83 14.96", "C 5.23 -7.93 16.02", "C 6.40 -7.77 17.00", "C 6.46 -8.87 18.05", "C 7.63 -8.72 19.02", "C 7.69 -9.83 20.07", "C 8.86 -9.68 21.04", "C 8.93 -10.78 22.10", "C 10.10 -10.62 23.07", "C 10.17 -11.71 24.14", "C 11.33 -11.52 25.12", "C 11.40 -12.60 26.20", "C 12.56 -12.38 27.18", "H 0.47 -5.27 10.45", "H 1.40 -6.58 9.70", "H 3.54 -5.23 10.19", "H 2.55 -4.15 11.19", "H 1.79 -6.18 12.54", "H 2.81 -7.21 11.52", "H 4.85 -5.94 12.31", "H 3.82 -4.95 13.36", "H 3.05 -7.05 14.55", "H 4.09 -8.02 13.51", "H 6.12 -6.80 14.39", "H 5.08 -5.84 15.45", "H 5.30 -8.91 15.53", "H 4.28 -7.94 16.59", "H 6.33 -6.78 17.50", "H 7.35 -7.75 16.43", "H 6.52 -9.86 17.55", "H 5.51 -8.88 18.62", "H 8.58 -8.71 18.45", "H 7.56 -7.74 19.53", "H 7.76 -10.82 19.57", "H 6.74 -9.85 20.64", "H 9.81 -9.66 20.47", "H 8.79 -8.69 21.55", "H 9.00 -11.77 21.60", "H 7.98 -10.81 22.67", "H 11.05 -10.60 22.50", "H 10.03 -9.63 23.56", "H 10.25 -12.70 23.65", "H 9.21 -11.73 24.70", "H 12.28 -11.50 24.56", "H 11.24 -10.53 25.60", "H 11.49 -13.59 25.72", "H 10.44 -12.62 26.76", "H 13.52 -12.37 26.64", "H 12.46 -11.42 27.70", "H 12.60 -13.18 27.94"]}, "run_times": ["rev-vdW-DF2 relaxation of a molecule in VASP, with the learned potential PET-MAD-S choosing the steps (58 atoms): 592 s on 32 vCPUs (AMD EPYC).", "single points of a molecule in VASP, in rev-vdW-DF2, optB88-vdW, BEEF-vdW (58 atoms): 453 s on 32 vCPUs (Intel Xeon).", "single points of a molecule in VASP, in r²SCAN+rVV10 (58 atoms): 410 s on 32 vCPUs (AMD EPYC).", "rev-vdW-DF2 relaxation of a molecule in VASP, with the learned potential PET-MAD-S choosing the steps (2 atoms): 160 s on 8 vCPUs (AMD EPYC).", "single points of a molecule in VASP, in rev-vdW-DF2, optB88-vdW, BEEF-vdW (2 atoms): 206 s on 8 vCPUs (AMD EPYC).", "single points of a molecule in VASP, in r²SCAN+rVV10 (2 atoms): 183 s on 8 vCPUs (AMD EPYC).", "search over packings with the learned potential PET-MAD-S and D3 (73 atoms): 346 s on 16 vCPUs (AMD EPYC).", "rev-vdW-DF2 relaxation in VASP, with the learned potential PET-MAD-S choosing the steps, 7 runs (73 to 154 atoms): 825 to 12,653 s each on 32 vCPUs (AMD EPYC, Intel Xeon).", "rev-vdW-DF2 relaxation in VASP, with the learned potential PET-MAD-S choosing the steps, 6 runs (16 to 40 atoms): 360 to 1,717 s each on 16 vCPUs (AMD EPYC, Intel Xeon).", "single points in VASP, in rev-vdW-DF2, optB88-vdW, BEEF-vdW, 4 runs (73 to 154 atoms): 2,176 to 4,286 s each on 32 vCPUs (AMD EPYC, Intel Xeon).", "single points in VASP, in rev-vdW-DF2, optB88-vdW, BEEF-vdW, 4 runs (16 to 40 atoms): 1,575 to 5,274 s each on 16 vCPUs (AMD EPYC).", "single points in VASP, in r²SCAN+rVV10, 4 runs (16 to 154 atoms): 3,495 to 13,699 s each on 32 vCPUs (AMD EPYC).", "single points in VASP, in rev-vdW-DF2, with spin, 2 runs (73 to 154 atoms): 900 to 1,908 s each on 32 vCPUs (AMD EPYC).", "search over packings with the learned potential PET-MAD-S and D3 (154 atoms): 806 s on 32 vCPUs (Intel Xeon)."]}